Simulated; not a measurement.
{"formula": "Ba3Gd2IrO9", "space_group": "P-3m1", "property": "magnetic ground state among collinear orders", "method": {"name": "r²SCAN", "program": "dft", "known_error": "On compounds whose moments are Gd's in our tests, it told rightly whether a magnet has a net moment or is an antiferromagnet in 74 of 88, and gave a net moment to 14 of the 68 antiferromagnets. Its competing phases and elements may have used any of our builds. Put on one zero, their energies agreed within 0.13 meV per atom in nine of ten, but about one magnetic run in fifty ended in another state."}, "notes": ["The moments are spins alone, and a site's is that within a sphere whose radius is about 0.4 of its atom's shortest bond. That holds only a third to three quarters of a 4d or 5d ion's spin.", "A label such as O2 counts that element's sites, in the structure's order.", "The values with spin–orbit coupling rest on a further run, with no atom moved and the spins started along c. All the others leave it out.", "The magnetic orders were compared without spin–orbit coupling, which is strong on Ir, and can change which is lowest."], "caution": "Some of these results are doubtful; see the notes after them.", "structure": {"cell": {"a": 6.082, "c": 7.393}, "sites": [["Ba", "1a", 0, 0, 0], ["Ba", "2d", "1/3", "2/3", 0.3169], ["Gd", "2d", "1/3", "2/3", 0.8251], ["Ir", "1b", 0, 0, 0.5], ["O", "3e", 0.5, 0, 0], ["O", "6i", 0.1506, 0.8494, 0.649]], "relaxed_in": "r²SCAN", "starting_structure": "a guess, made by putting other elements into another crystal's structure, and relaxing or resizing it with learned potentials"}, "values": {"magnetic_order": "ferrimagnetic", "kind_of_order_is_decided_in_this_method": true, "net_moment_μB_per_formula_unit": 11.0, "magnetisation_T": 0.54, "site_moments_μB": {"Gd": 6.78, "Ir": -1.17, "O2": -0.17}, "with_spin_orbit": {"sizes_of_spin_moments_μB": {"Gd": 6.75, "Ir": 1.1, "O": {"from": 0.03, "to": 0.16}}, "net_spin_moment_μB_per_formula_unit": 11.1}, "without_it_on_the_same_k_points": {"sizes_of_spin_moments_μB": {"Gd": 6.78, "Ir": 1.17, "O": {"from": 0.03, "to": 0.17}}, "net_spin_moment_μB_per_formula_unit": 11.0}, "list_of_orders": [{"order": "the ground state's order (spins opposed in none of the Ir–Ir pairs at 6.09 Å, none at 7.40 Å and all of the Gd–Ir pairs at 4.26 Å)", "energy_meV_per_magnetic_atom": -31}, {"order": "spins opposed in 2/3 of the Ir–Ir pairs at 6.09 Å, none at 7.40 Å and 2/3 of the Gd–Ir pairs at 4.26 Å", "energy_meV_per_magnetic_atom": -30}, {"order": "spins opposed in none of the Ir–Ir pairs at 6.09 Å, all at 7.40 Å and all of the Gd–Ir pairs at 4.26 Å", "energy_meV_per_magnetic_atom": -30}, {"order": "parallel spins", "energy_meV_per_magnetic_atom": 0}]}, "ground_state": {"method": "r²SCAN", "program": "dft", "energy_above_hull_meV_per_atom": 2}, "notes_on_the_results": {"notes": ["By their coarse meshes of k-points, the list's energies can be several meV off.", "Spins are opposed in all of the Gd–Ir pairs at 4.26 Å and in none of the Gd–Gd pairs at 4.36 Å.", "This is the lowest state found from ten collinear starts. The list's distances and energies, per Gd or Ir atom, are from rougher runs with fewer k-points, on the structure relaxed from parallel spins. With the two compared states relaxed and with the full k-points, this state lies 33 meV per Gd or Ir atom below parallel spins. The list leaves out further states, from −30 up.", "Without a U, the gap in r²SCAN of a compound with moments on an open d shell can be several times too narrow."]}}